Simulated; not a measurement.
{"property": "wetting of a surface by a metal: the energies of its first pseudomorphic layers", "metal": "Ta", "substrate": "Pt(111)", "series": ["Whole layers on Pt(111), by the metal", "Whole layers of Ta, by the substrate"], "slab": "The slab was cut from the bulk crystal, and its lowest 2 atoms are held. Its cell has 8 atoms.", "method": "Plane-wave PAW DFT, with a dipole correction, a 17×17 k-mesh and 0.15 eV of Gaussian smearing, from which the energies are extrapolated to none. r²SCAN+rVV10 (cutoff 570 eV) chose the structures. PBEsol (420 eV), rev-vdW-DF2 (420 eV) and RPBE (420 eV) relaxed those again wherever they give a value, with no wider search. Each of these has its own lattice constant. In the DFT code each final energy had a search for lower electronic states with collinear spins, which doesn't try every magnetic order. There is no spin–orbit, zero-point or thermal term, and no vibrations were calculated. The free atom is in each method's lowest state, which needn't be the real atom's.", "search": "Each layer has one atom in the face's smallest cell. It was relaxed from each deep hollow of the best stack so far. Each method then relaxed the best again from a shifted start with no symmetry, while the other places may be saddles. The buried layer began as the first, with its atom and the substrate's top one swapped. The face's smallest cell allows nothing with a longer period, such as a slightly denser or looser layer, a dislocation, a ripple, or an alloy or antiferromagnetic order within a layer, any of which could lie lower. The clean face is unreconstructed too, which favours wetting where the real one reconstructs.", "definitions": "A layer's energy is the best stack's with it less the best without it, for each atom, over the unstrained bulk metal. If the first is negative, a whole layer is lower than large islands on this bare surface, so the metal wets it in equilibrium. If it's positive, this pseudomorphic layer alone doesn't wet.", "known_errors": "This method missed our own mark against measurements. In r²SCAN+rVV10 the first layer's sign gave the observed growth in 29 of 35 pairs, and wrongly said 'wets' in 1 and 'does not wet' in 5, while guessing that metals alone are wetted gets 29. Most of the latter misses are cobalt's. Real growth needn't be in equilibrium, and no nitride or carbide was among those pairs. On twelve of their own faces, metals' layers, which should be zero, were within 0.04 eV of it (about 1% of their cohesive energies). The smallest cell can hold a layer that isn't stable. Growing a stack layer by layer can miss a lower one. ", "doubts": ["Some of these results are doubtful; see the notes after them."], "layers'_energies_over_the_bulk_metal_eV": {"layer 1": {"r²SCAN+rVV10": -0.05, "PBEsol": -0.03, "rev-vdW-DF2": -0.04, "RPBE": 0.04}, "layer 2": {"r²SCAN+rVV10": -0.02, "PBEsol": -0.03, "rev-vdW-DF2": -0.06, "RPBE": -0.04}, "layer 3": {"r²SCAN+rVV10": 0.27, "PBEsol": 0.27, "rev-vdW-DF2": 0.23, "RPBE": 0.23}}, "agreement_on_the_sign": {"layer 1": "too close to tell, as a value is within 0.04 eV of zero", "layer 2": "too close to tell, as a value is within 0.04 eV of zero", "layer 3": "all 4 methods agree"}, "first_layer's_change_of_the_surface_energy_J_per_m2": {"r²SCAN+rVV10": -0.11, "PBEsol": -0.07, "rev-vdW-DF2": -0.1, "RPBE": 0.09}, "first_layer's_binding_against_free_atoms_eV": {"r²SCAN+rVV10": 8.35, "PBEsol": 8.96, "rev-vdW-DF2": 8.3, "RPBE": 7.44}, "first_layer_buried_under_the_substrate's_top_layer_over_lying_on_it_eV": {"r²SCAN+rVV10": -1.46, "PBEsol": -1.42, "rev-vdW-DF2": -1.43, "RPBE": -1.46}, "free_atom's_unpaired_electrons": {"r²SCAN+rVV10": 3.0, "PBEsol": 3.0, "rev-vdW-DF2": 3.0, "RPBE": 3.0}, "bulk_metal_cohesive_energy_eV": {"r²SCAN+rVV10": 8.3, "PBEsol": 8.93, "rev-vdW-DF2": 8.26, "RPBE": 7.48}, "in_r²SCAN+rVV10": {"surface_cell_ang": [[2.776, 0.0], [1.388, 2.404]], "bulk_metal": "bcc, with a = 3.294 Å", "principal_strains_of_the_layers_percent": {"against its own bcc (110)": [3.2, -15.7], "against fcc (111) at the same volume per atom": [-5.4, -5.4]}, "clean_slab": {"work_function_eV": 5.82}, "with 1 layer": {"neighbours_beneath_from_the_first_layer_up": ["3 Pt at 2.74 Å, and straight above Pt at a depth of 6.89 Å"], "top_layer's_other_places_over_this_one_eV": {"3 Pt at 2.74 Å, and straight above Pt at a depth of 4.58 Å": 0.0}, "bader_charges_from_the_first_layer_up_e": [0.5], "Hirshfeld_moments_from_the_first_layer_up_muB": [0.3], "top_layer's_d_band_centre_within_-10_to_8_eV_of_the_Fermi_level_eV": 0.96, "work_function_eV": 5.17, "atoms_ang": ["Pt 1.388 0.801 2.000", "Pt 2.776 1.603 4.266", "Pt 0.000 0.000 6.521", "Pt 1.387 0.801 8.780", "Pt 2.775 1.602 11.045", "Pt -0.001 -0.001 13.317", "Pt 1.386 0.801 15.614", "Pt 2.774 1.602 17.984", "Ta 4.162 2.403 20.202"]}, "with 2 layers": {"neighbours_beneath_from_the_first_layer_up": ["1 Pt at 2.74 Å and 2 Pt at 2.75 Å, and straight above Pt at a depth of 6.90 Å", "2 Ta at 2.84 Å"], "top_layer's_other_places_over_this_one_eV": {"3 Ta at 3.04 Å, and straight above Pt at a depth of 7.19 Å": 0.17}, "bader_charges_from_the_first_layer_up_e": [0.55, -0.04], "Hirshfeld_moments_from_the_first_layer_up_muB": [0.0, 0.0], "top_layer's_d_band_centre_within_-10_to_8_eV_of_the_Fermi_level_eV": 1.12, "work_function_eV": 5.35, "atoms_ang": ["Pt 1.388 0.801 2.000", "Pt 2.776 1.603 4.266", "Pt 0.000 0.005 6.521", "Pt 1.388 0.812 8.779", "Pt 2.776 1.619 11.043", "Pt 0.001 0.021 13.315", "Pt 1.390 0.829 15.610", "Pt 2.778 1.625 17.984", "Ta 4.165 2.437 20.214", "Ta 6.941 4.812 22.692"]}, "with 3 layers": {"neighbours_beneath_from_the_first_layer_up": ["1 Pt at 2.74 Å and 2 Pt at 2.75 Å, and straight above Pt at a depth of 6.90 Å", "1 Ta at 2.89 Å and 1 Ta at 2.90 Å", "2 Ta at 2.86 Å"], "top_layer's_other_places_over_this_one_eV": {"3 Ta at 3.03 Å, and straight above Ta at a depth of 5.18 Å": 0.22}, "bader_charges_from_the_first_layer_up_e": [0.5, 0.06, -0.05], "Hirshfeld_moments_from_the_first_layer_up_muB": [0.0, 0.0, 0.0], "top_layer's_d_band_centre_within_-10_to_8_eV_of_the_Fermi_level_eV": 1.11, "work_function_eV": 5.36, "atoms_ang": ["Pt 1.388 0.801 2.000", "Pt 2.776 1.603 4.266", "Pt 0.000 -0.001 6.521", "Pt 1.388 0.800 8.778", "Pt 2.776 1.600 11.043", "Pt 0.001 -0.005 13.314", "Pt 1.385 0.795 15.609", "Pt 2.776 1.595 17.986", "Ta 4.162 2.388 20.216", "Ta 6.258 3.593 22.758", "Ta 9.038 5.994 25.256"]}, "with the buried layer": {"top_atoms_ang": ["Pt 0.010 -0.015 13.347", "Pt 1.397 0.785 15.715", "Ta 2.785 1.587 17.948", "Pt 5.561 3.190 20.160"]}}, "notes_on_the_results": {"doubts": ["The clean slab is magnetic in r²SCAN+rVV10, which may be an artefact, and the energies there include whatever of that magnetism the metal quenches."]}, "run_times": ["r²SCAN+rVV10 relaxation of a bulk metal in the DFT code, 2 runs (1 atoms): 10 to 18 s each on 8 vCPUs (AMD EPYC).", "r²SCAN+rVV10 relaxation of a clean slab (8 atoms): 158 s on 16 vCPUs (AMD EPYC).", "r²SCAN+rVV10 relaxation of whole layers, with the search for lower states, in the DFT code, 11 runs (9 to 11 atoms): 353 to 1,638 s each on 8 vCPUs (AMD EPYC).", "r²SCAN+rVV10 relaxation of whole layers from a shifted start, with no symmetry, in the DFT code, 4 runs (9 to 11 atoms): 61 to 411 s each on 8 vCPUs (AMD EPYC).", "PBEsol relaxation of a bulk metal in the DFT code, 2 runs (1 atoms): 7 to 8 s each on 8 vCPUs (AMD EPYC).", "PBEsol relaxation of a clean slab (8 atoms): 5 s on 16 vCPUs (AMD EPYC).", "PBEsol relaxation of whole layers, with the search for lower states, in the DFT code, 4 runs (9 to 11 atoms): 99 to 199 s each on 8 vCPUs (AMD EPYC).", "PBEsol relaxation of whole layers from a shifted start, with no symmetry, in the DFT code, 4 runs (9 to 11 atoms): 36 to 88 s each on 8 vCPUs (AMD EPYC).", "rev-vdW-DF2 relaxation of a bulk metal in the DFT code, 2 runs (1 atoms): 9 to 11 s each on 8 vCPUs (AMD EPYC).", "rev-vdW-DF2 relaxation of a clean slab (8 atoms): 6 s on 16 vCPUs (AMD EPYC).", "rev-vdW-DF2 relaxation of whole layers, with the search for lower states, in the DFT code, 4 runs (9 to 11 atoms): 105 to 186 s each on 8 vCPUs (AMD EPYC).", "rev-vdW-DF2 relaxation of whole layers from a shifted start, with no symmetry, in the DFT code, 4 runs (9 to 11 atoms): 38 to 76 s each on 8 vCPUs (AMD EPYC).", "RPBE relaxation of a bulk metal in the DFT code, 2 runs (1 atoms): 8 to 9 s each on 8 vCPUs (AMD EPYC).", "RPBE relaxation of a clean slab (8 atoms): 6 s on 16 vCPUs (AMD EPYC).", "RPBE relaxation of whole layers, with the search for lower states, in the DFT code, 4 runs (9 to 11 atoms): 107 to 175 s each on 8 vCPUs (AMD EPYC).", "RPBE relaxation of whole layers from a shifted start, with no symmetry, in the DFT code, 4 runs (9 to 11 atoms): 36 to 136 s each on 8 vCPUs (AMD EPYC).", "r²SCAN+rVV10 single point of a clean slab, with the search for lower states, in the DFT code (8 atoms): 169 s on 16 vCPUs (AMD EPYC).", "r²SCAN+rVV10 states of a free atom in the DFT code (1 atoms): 64 s on 8 vCPUs (AMD EPYC).", "PBEsol single point of a clean slab, with the search for lower states, in the DFT code (8 atoms): 36 s on 16 vCPUs (AMD EPYC).", "PBEsol states of a free atom in the DFT code (1 atoms): 16 s on 8 vCPUs (AMD EPYC).", "rev-vdW-DF2 single point of a clean slab, with the search for lower states, in the DFT code (8 atoms): 40 s on 16 vCPUs (AMD EPYC).", "rev-vdW-DF2 states of a free atom in the DFT code (1 atoms): 31 s on 8 vCPUs (AMD EPYC).", "RPBE single point of a clean slab, with the search for lower states, in the DFT code (8 atoms): 42 s on 16 vCPUs (AMD EPYC).", "RPBE states of a free atom in the DFT code (1 atoms): 17 s on 8 vCPUs (AMD EPYC)."]}